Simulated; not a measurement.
{"series": "Pairs of an interstitial H with a defect on a site of B in zinc-blende BAs, at the charge -1", "what_changes": "the partner", "about": "These values are gathered from the members' own records, and the series may have further members that aren't given here. A pair of members is compared in the methods that have both. The methods disagree on it if two put it in opposite orders, each by more than any stated margin, and it's otherwise too close to tell if one is within that margin. Signs are counted likewise. A percentage is null where the mean size is within the margin. Agreement between methods doesn't show that they're right.", "quantities": [{"quantity": "the relaxation volume with the Fermi level tied to the valence band's edge, in Å³", "methods_and_checks": ["Plane-wave PAW DFT, from supercells' stresses, with each method on its own lattice. Against measurements, and as a share of their mean size, HSE06 missed the volumes of 12 dopants in Si, Ge, GaAs and diamond by 20% on average, the pressure shifts of 16 levels in Si, Ge, GaAs and InP by 19%, and the traceless dipoles of 6 defects in Si and diamond by 26%, with every clear sign right. Most of those levels' shifts are largely the band's own. No other host was checked, and so no oxide or nitride."], "members": [{"member": "As on a site of B", "HSE06": 20.1, "DD-r²SCAN": 20.5, "r²SCAN": 20.6}, {"member": "a vacancy of B", "HSE06": 1.7, "DD-r²SCAN": 1.5, "r²SCAN": 1.2, "HSEsol": 0.6}], "agreement": {"margin": 0.7, "all methods": {"on_each_member's_sign": {"agree": 1, "disagree": 0, "too_close_to_tell": 1}, "on_each_pair's_order": {"agree": 1, "disagree": 0}}, "DD-r²SCAN against HSE06": {"on_each_member's_sign": {"agree": 2, "disagree": 0}, "on_each_pair's_order": {"agree": 1, "disagree": 0}, "mean_difference": 0.1, "mean_absolute_difference_as_percent_of_the_mean_size": 2.8, "mean_absolute_difference_in_changes_between_members_as_percent_of_their_mean_size": 3.3}, "r²SCAN against HSE06": {"on_each_member's_sign": {"agree": 2, "disagree": 0}, "on_each_pair's_order": {"agree": 1, "disagree": 0}, "mean_difference": 0.0, "mean_absolute_difference_as_percent_of_the_mean_size": 4.6, "mean_absolute_difference_in_changes_between_members_as_percent_of_their_mean_size": 5.4}}}]}